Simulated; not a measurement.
{"material": "P2₁/c La₂Si₂O₇(001) on R-3m CdCN₂(01-12)", "family": "junctions of semiconductors and insulators", "design": {"substrate": "CdCN2", "film": "La2Si2O7", "fit": 1}, "method": "One abrupt interface between two stoichiometric slabs in vacuum, at 0 K, with the film strained to the substrate. Indices are on the axes of each space group's standard setting. Each crystal was relaxed beforehand in r²SCAN+rVV10 in VASP. The learned potential PET-MAD ranked its faces and endings, and with D3 chose the arrangement, and but for magnetic metals and some other magnets set the film's thinning and inner displacements and each slab's far face, which DFT holds as they are. r²SCAN+rVV10 in our DFT code (PAW, 480 eV, dipole correction) relaxed up to 6 Å on each side of the interface, and the same atoms of each slab alone, for up to three pairs of endings. The values are those of the pair with the highest work of separation less the cost of its two cuts, which is the potential's less what the bare slabs gain in DFT. Band edges are those of the unstrained bulk crystals in HSE06, plus any spin–orbit shift from r²SCAN in VASP, lined up by the atoms' potentials in each slab's middle, and followed to the interface along any field there.", "check_against_measurements": {"summary": "The valence offsets were compared with published measurements on 103 pairs, whatever face was measured, and the conduction offsets on 40, many of them derived from measured gaps. They were 0.91 and 0.93 eV off (root mean square). Half of the valence offsets were within 0.38 eV, but 19 missed by over 1 eV, and the worst by 3.9 eV. Sorted afterwards, those with a face that is said to be made neutral by a partly filled plane, or with a warning of a field, did no better than predicting no change, and those with a gap of over 6 eV were about 1.2 eV off. The work and the dipole are unchecked. About a fifth of the library was added after this comparison: most of its magnets, ordered alloys and semimetals, every crystal of over 24 atoms, and those with Pr, Nd or a noble gas.", "properties": {"valence offset": {"bar": "missed, with a mean error in a change of 0.92 eV, against a bar of 0.35 and 1.76 for predicting no change", "least_change_taken_as_resolved": "0.95 eV"}, "conduction offset": {"bar": "missed, with a mean error in a change of 0.70 eV, against a bar of 0.35 and 1.42 for predicting no change", "least_change_taken_as_resolved": "0.95 eV"}}}, "known_limit": "Our DFT code often warns that a k-mesh, which is shifted off Γ, lacks the crystal's symmetry. For 107 bulk crystals with that warning, the HSE06 gaps were within 0.1 eV of VASP's. Its effect on the slabs is untested.", "warnings": ["Only those faces of La₂Si₂O₇ that have small cells were tried, so it may have one of lower energy.", "Nothing tests how far the two crystals would react in time, or whether this interface could be grown. Other faces, endings or oxygen contents can give very different values."], "caution": "Some of these results are doubtful; see the notes after them.", "substrate": {"formula": "CdCN2", "space_group": "R-3m", "lattice_lengths_A": [3.533, 3.533, 14.586], "face": "(01-12)", "cells_in_the_ending": 1, "outer_planes_before_relaxing": "N, CdC at 0.5 Å, N at 1.0 Å, N at 2.8 Å", "on_the_relaxed_bare_face": "each element's outermost atom lies at a depth of 0.0 Å for N, 0.3 Å for C and 0.4 Å for Cd", "hse06_gap_eV": 3.6, "r2scan_rvv10_gap_without_spin_orbit_coupling_eV": 2.73, "spin_orbit_coupling_included": true, "bare_ionisation_energy_eV": 5.7, "bare_electron_affinity_eV": 2.11}, "film": {"formula": "La2Si2O7", "space_group": "P2_1/c", "lattice_lengths_A": [5.424, 8.746, 14.177], "face": "(001)", "cells_in_the_ending": 1, "outer_planes_before_relaxing": "LaO₂, SiO at 0.9 Å, LaO₂ at 2.1 Å, O₂ at 2.4 Å", "on_the_relaxed_bare_face": "each element's outermost atom lies at a depth of 0.0 Å for O, 0.9 Å for La and 1.1 Å for Si", "note": "The lattice lengths are the unstrained crystal's, and the bare levels the strained film's.", "hse06_gap_eV": 6.95, "r2scan_rvv10_gap_without_spin_orbit_coupling_eV": 5.57, "spin_orbit_coupling_included": true, "bare_ionisation_energy_eV": 7.2, "bare_electron_affinity_eV": 0.25}, "fit": "2 cells of La₂Si₂O₇(001) on 5 of CdCN₂(01-12), with [100] along [01-1-1], in 93.1 Å² and 272 atoms; the film is strained by +1.0% and −2.8% in the plane and +0.6% along its normal", "values": {"valence_offset_eV": -1.2, "conduction_offset_eV": 2.15, "work_of_separation_J_per_m2": 0.81, "shortest_distance_across_A": 2.18, "interface_dipole_eV": 0.3, "alignment": "straddling (type I), with the lower conduction edge in CdCN₂ and the higher valence edge in CdCN₂"}, "standard_errors": {}, "definitions": {"valence_offset_eV": "The film's valence edge less the substrate's.", "conduction_offset_eV": "The film's conduction edge less the substrate's.", "work_of_separation_J_per_m2": "The energy to part the interface into two relaxed slabs, with the film still strained.", "shortest_distance_across_A": "The shortest distance between an atom of the substrate and one of the film.", "interface_dipole_eV": "How far joining raises the film's levels against the substrate's, from where a common vacuum level puts them."}, "search": ["the learned potential PET-MAD, with D3's dispersion, relaxed 32 placings of 2 pairs of endings, and has a work of separation of 0.81 J/m² for this one", "CdCN₂ ends, before relaxing and in one cell of its face, in N, CdC at 0.5 Å, N at 1.0 Å, N at 2.8 Å", "La₂Si₂O₇ ends, before relaxing and in one cell of its face, in LaO₂, SiO at 0.9 Å, LaO₂ at 2.1 Å, O₂ at 2.4 Å"], "other_endings": ["in the same DFT with La₂Si₂O₇ ending in LaO, O at 0.4 Å, SiO at 1.2 Å, LaO₂ at 2.4 Å, which ranks 0.31 J/m² behind: valence offset −1.32 eV, conduction offset +2.03 eV, dipole −0.64 eV and work of separation 0.67 J/m², with a bare ionisation energy of 6.38 eV for La₂Si₂O₇ and O–Cd nearest across (its joined cell's furthest atom, of O, moved 0.81 Å)"], "bonding": "shortest distance across 2.18 Å (O–Cd, the film's atom first); contacts within 1.17 times their covalent radii and 0.7 Å of both atoms' shortest: O–Cd 3.2 per nm² at 2.18–2.30 Å, La–N 5.4 per nm² at 2.64–3.01 Å, La–C 2.1 per nm² at 2.99–3.05 Å", "structure": {"cell_A": [[0.0, 5.273, 0.0], [-17.664, 0.0, 0.0], [0.0, 0.0, 53.76]], "symbols": "N Cd C N N Cd C N N Cd C N N Cd C N N Cd C N N Cd C N N Cd C N N Cd C N N Cd C N N Cd C N N Cd C N N Cd C N N Cd C N N Cd C N N Cd C N N Cd C N N Cd C N N Cd C N N Cd C N N Cd C N N Cd C N N Cd C N N Cd C N N Cd C N N Cd C N N Cd C N N Cd C N N Cd C N N Cd C N N Cd C N N Cd C N N Cd C N N Cd C N N Cd C N N Cd C N O O La Si O O La O O O Si Si O O O La O O Si La O O O O La Si O O La O O O Si Si O O O La O O Si La O O O O La Si O O La O O O Si Si O O O La O O Si La O O O O La Si O O La O O O Si Si O O O La O O Si La O O O O La Si O O La O O O Si Si O O O La O O Si La O O O O La Si O O La O O O Si Si O O O La O O Si La O O", "substrate_atoms": 140, "positions_from_the_learned_potential_A": [[-12.36, 1.88, 7.19], [-14.13, 3.27, 7.59], [-12.36, 0.7, 7.5], [-12.36, 4.78, 7.84], [-10.6, 3.13, 9.94], [-12.37, 4.62, 10.28], [-14.13, 1.98, 10.35], [-14.13, 0.82, 10.76], [-12.36, 4.31, 12.64], [-14.13, 0.54, 13.12], [-12.36, 3.17, 13.12], [-12.36, 2.04, 13.59], [-10.6, 0.22, 15.46], [-12.36, 1.72, 15.94], [-14.13, 4.36, 15.94], [-14.13, 3.22, 16.41], [-12.36, 1.4, 18.28], [-14.13, 2.91, 18.76], [-12.36, 0.27, 18.76], [-12.36, 4.41, 19.23], [-10.64, 2.64, 21.15], [-12.43, 4.19, 21.57], [-14.25, 1.54, 21.72], [-14.3, 0.44, 22.26], [-12.57, 4.05, 23.87], [-13.97, 0.39, 24.76], [-12.37, 2.91, 24.3], [-12.15, 1.79, 24.72], [-8.83, 1.88, 7.19], [-10.6, 3.27, 7.59], [-8.83, 0.7, 7.5], [-8.83, 4.78, 7.84], [-7.07, 3.13, 9.94], [-8.83, 4.62, 10.28], [-10.6, 1.98, 10.35], [-10.6, 0.82, 10.76], [-8.83, 4.31, 12.64], [-10.6, 0.54, 13.12], [-8.83, 3.17, 13.12], [-8.83, 2.04, 13.59], [-7.07, 0.22, 15.46], [-8.83, 1.72, 15.94], [-10.6, 4.36, 15.94], [-10.6, 3.22, 16.41], [-8.83, 1.4, 18.28], [-10.6, 2.91, 18.76], [-8.83, 0.27, 18.76], [-8.83, 4.41, 19.23], [-7.08, 2.62, 21.1], [-8.85, 4.09, 21.55], [-10.61, 1.49, 21.58], [-10.58, 0.34, 22.01], [-8.78, 3.8, 24.05], [-10.59, 0.09, 24.31], [-8.75, 2.65, 24.49], [-8.76, 1.53, 25.01], [-5.3, 1.88, 7.19], [-7.06, 3.27, 7.59], [-5.3, 0.7, 7.5], [-5.3, 4.78, 7.84], [-3.53, 3.13, 9.94], [-5.3, 4.62, 10.28], [-7.07, 1.98, 10.35], [-7.06, 0.82, 10.76], [-5.3, 4.31, 12.64], [-7.07, 0.54, 13.12], [-5.3, 3.17, 13.12], [-5.3, 2.04, 13.59], [-3.53, 0.22, 15.46], [-5.3, 1.72, 15.94], [-7.07, 4.36, 15.94], [-7.07, 3.22, 16.41], [-5.3, 1.4, 18.28], [-7.07, 2.91, 18.76], [-5.3, 0.27, 18.76], [-5.3, 4.41, 19.23], [-3.52, 2.58, 21.09], [-5.27, 4.09, 21.56], [-7.1, 1.47, 21.51], [-7.12, 0.32, 21.93], [-5.34, 3.86, 23.89], [-7.01, 0.13, 24.22], [-5.33, 2.69, 24.28], [-5.31, 1.53, 24.64], [-1.76, 1.88, 7.19], [-3.53, 3.27, 7.59], [-1.76, 0.7, 7.5], [-1.76, 4.78, 7.84], [-0.0, 3.13, 9.94], [-1.77, 4.62, 10.28], [-3.53, 1.98, 10.35], [-3.53, 0.82, 10.76], [-1.77, 4.31, 12.64], [-3.53, 0.54, 13.12], [-1.77, 3.17, 13.12], [-1.77, 2.04, 13.59], [-0.0, 0.22, 15.46], [-1.77, 1.72, 15.94], [-3.53, 4.36, 15.94], [-3.53, 3.22, 16.41], [-1.77, 1.4, 18.28], [-3.53, 2.91, 18.76], [-1.77, 0.27, 18.76], [-1.77, 4.41, 19.23], [-17.57, 2.55, 21.16], [-1.75, 4.1, 21.52], [-3.5, 1.44, 21.56], [-3.48, 0.31, 22.03], [-1.59, 3.68, 23.75], [-3.55, 0.05, 24.37], [-1.61, 2.55, 24.21], [-1.65, 1.45, 24.77], [-15.89, 1.88, 7.19], [-17.66, 3.27, 7.59], [-15.9, 0.7, 7.5], [-15.9, 4.78, 7.84], [-14.13, 3.13, 9.94], [-15.9, 4.62, 10.28], [-0.0, 1.98, 10.35], [-17.66, 0.82, 10.76], [-15.9, 4.31, 12.64], [0.0, 0.54, 13.12], [-15.9, 3.17, 13.12], [-15.9, 2.04, 13.59], [-14.13, 0.22, 15.46], [-15.9, 1.72, 15.94], [0.0, 4.36, 15.94], [-17.66, 3.22, 16.41], [-15.9, 1.4, 18.28], [0.0, 2.91, 18.76], [-15.9, 0.27, 18.76], [-15.9, 4.41, 19.23], [-14.17, 2.65, 21.18], [-15.86, 4.18, 21.48], [-17.54, 1.43, 21.65], [-17.55, 0.3, 22.14], [-16.76, 3.49, 25.93], [-17.62, 5.17, 24.44], [-16.35, 2.37, 25.63], [-15.99, 1.21, 25.38], [-12.97, 0.3, 45.36], [-13.67, 2.59, 46.57], [-14.68, 4.36, 45.62], [-12.76, 1.9, 45.42], [-11.23, 2.31, 45.29], [-9.99, 4.94, 44.11], [-9.44, 2.04, 44.07], [-15.68, 0.7, 44.0], [-13.58, 2.53, 44.04], [-16.03, 3.26, 43.85], [-15.01, 2.05, 43.4], [-10.33, 4.77, 42.56], [-9.65, 3.39, 42.03], [-11.89, 4.87, 42.1], [-9.48, 0.72, 41.85], [-16.1, 4.75, 41.79], [-15.01, 1.9, 41.8], [-14.12, 4.43, 40.65], [-12.54, 4.7, 40.6], [-9.9, 2.12, 39.91], [-11.89, 3.47, 39.79], [-12.27, 0.76, 39.71], [-16.69, 3.52, 39.62], [-16.33, 0.81, 39.57], [-14.3, 2.16, 39.43], [-16.96, 4.86, 38.73], [-9.7, 5.2, 38.66], [-10.61, 2.47, 37.58], [-11.67, 4.79, 37.56], [-13.89, 3.51, 37.41], [-16.32, 4.71, 37.24], [-14.01, 0.8, 37.2], [-14.77, 4.72, 36.74], [-10.48, 2.26, 35.99], [-11.25, 0.91, 35.53], [-8.93, 2.26, 35.5], [-11.36, 3.47, 35.32], [-13.58, 2.19, 35.18], [-14.64, 4.5, 35.15], [-15.56, 1.76, 34.08], [-8.29, 2.11, 34.01], [-10.95, 4.82, 33.3], [-8.92, 0.89, 33.16], [-8.56, 3.45, 33.12], [-12.99, 0.94, 33.03], [-13.36, 3.5, 32.95], [-15.35, 4.85, 32.82], [-12.72, 2.26, 32.12], [-11.13, 2.54, 32.12], [-10.26, 5.06, 31.0], [-9.18, 2.2, 30.97], [-15.76, 1.22, 31.12], [-13.3, 2.08, 30.62], [-15.42, 3.71, 30.37], [-14.87, 2.18, 30.14], [-10.36, 4.88, 29.4], [-9.4, 3.63, 28.94], [-11.86, 4.55, 28.86], [-9.57, 0.91, 28.79], [-15.78, 4.79, 28.19], [-15.18, 1.73, 28.63], [-13.77, 4.74, 26.91], [-12.31, 5.23, 27.41], [-10.36, 2.43, 27.03], [-11.07, 4.73, 26.44], [-12.22, 1.55, 27.6], [-4.14, 0.3, 45.36], [-4.84, 2.59, 46.57], [-5.85, 4.36, 45.62], [-3.93, 1.9, 45.42], [-2.4, 2.31, 45.29], [-1.16, 4.94, 44.11], [-0.61, 2.04, 44.07], [-6.85, 0.7, 44.0], [-4.75, 2.53, 44.04], [-7.19, 3.26, 43.85], [-6.17, 2.05, 43.4], [-1.5, 4.77, 42.56], [-0.82, 3.39, 42.03], [-3.06, 4.87, 42.1], [-0.65, 0.72, 41.85], [-7.27, 4.75, 41.79], [-6.18, 1.9, 41.8], [-5.29, 4.43, 40.65], [-3.71, 4.7, 40.6], [-1.07, 2.12, 39.91], [-3.06, 3.47, 39.79], [-3.44, 0.76, 39.71], [-7.85, 3.52, 39.62], [-7.5, 0.81, 39.57], [-5.47, 2.16, 39.43], [-8.13, 4.86, 38.73], [-0.86, 5.2, 38.66], [-1.77, 2.47, 37.58], [-2.83, 4.79, 37.56], [-5.06, 3.51, 37.41], [-7.49, 4.71, 37.24], [-5.17, 0.8, 37.2], [-5.94, 4.72, 36.74], [-1.64, 2.26, 35.99], [-2.41, 0.91, 35.53], [-0.1, 2.26, 35.5], [-2.53, 3.47, 35.32], [-4.75, 2.19, 35.18], [-5.81, 4.5, 35.15], [-6.72, 1.76, 34.08], [-17.12, 2.11, 34.01], [-2.12, 4.82, 33.3], [-0.09, 0.89, 33.16], [-17.39, 3.45, 33.12], [-4.15, 0.94, 33.03], [-4.52, 3.5, 32.95], [-6.52, 4.85, 32.82], [-3.9, 2.27, 32.1], [-2.32, 2.55, 32.04], [-1.34, 5.11, 30.97], [-0.28, 2.2, 30.94], [-6.96, 0.97, 30.91], [-4.58, 2.11, 30.63], [-6.83, 3.57, 30.74], [-6.14, 2.21, 30.18], [-1.34, 4.92, 29.38], [-0.34, 3.7, 28.94], [-2.79, 4.44, 28.81], [-0.67, 0.96, 28.71], [-7.16, 4.94, 28.73], [-6.59, 2.05, 28.65], [-5.25, 4.69, 27.75], [-3.73, 5.12, 27.57], [-1.69, 2.59, 27.15], [-3.01, 4.4, 26.29], [-3.46, 1.42, 27.58]], "relaxed_positions_A": [[-12.36, 1.88, 7.19], [-14.13, 3.27, 7.59], [-12.36, 0.7, 7.5], [-12.36, 4.78, 7.84], [-10.6, 3.13, 9.94], [-12.37, 4.62, 10.28], [-14.13, 1.98, 10.35], [-14.13, 0.82, 10.76], [-12.36, 4.31, 12.64], [-14.13, 0.54, 13.12], [-12.36, 3.17, 13.12], [-12.36, 2.04, 13.59], [-10.6, 0.22, 15.46], [-12.36, 1.72, 15.94], [-14.13, 4.36, 15.94], [-14.13, 3.22, 16.41], [-12.36, 1.4, 18.28], [-14.13, 2.91, 18.76], [-12.36, 0.27, 18.76], [-12.36, 4.41, 19.23], [-10.64, 2.61, 21.15], [-12.45, 4.19, 21.6], [-14.23, 1.54, 21.62], [-14.26, 0.42, 22.12], [-12.67, 4.04, 23.88], [-13.97, 0.38, 24.91], [-12.42, 2.91, 24.3], [-12.14, 1.8, 24.72], [-8.83, 1.88, 7.19], [-10.6, 3.27, 7.59], [-8.83, 0.7, 7.5], [-8.83, 4.78, 7.84], [-7.07, 3.13, 9.94], [-8.83, 4.62, 10.28], [-10.6, 1.98, 10.35], [-10.6, 0.82, 10.76], [-8.83, 4.31, 12.64], [-10.6, 0.54, 13.12], [-8.83, 3.17, 13.12], [-8.83, 2.04, 13.59], [-7.07, 0.22, 15.46], [-8.83, 1.72, 15.94], [-10.6, 4.36, 15.94], [-10.6, 3.22, 16.41], [-8.83, 1.4, 18.28], [-10.6, 2.91, 18.76], [-8.83, 0.27, 18.76], [-8.83, 4.41, 19.23], [-7.09, 2.6, 21.09], [-8.84, 4.08, 21.58], [-10.61, 1.47, 21.59], [-10.59, 0.32, 22.03], [-8.78, 3.78, 24.02], [-10.64, 0.05, 24.32], [-8.77, 2.63, 24.46], [-8.79, 1.5, 24.95], [-5.3, 1.88, 7.19], [-7.06, 3.27, 7.59], [-5.3, 0.7, 7.5], [-5.3, 4.78, 7.84], [-3.53, 3.13, 9.94], [-5.3, 4.62, 10.28], [-7.07, 1.98, 10.35], [-7.06, 0.82, 10.76], [-5.3, 4.31, 12.64], [-7.07, 0.54, 13.12], [-5.3, 3.17, 13.12], [-5.3, 2.04, 13.59], [-3.53, 0.22, 15.46], [-5.3, 1.72, 15.94], [-7.07, 4.36, 15.94], [-7.07, 3.22, 16.41], [-5.3, 1.4, 18.28], [-7.07, 2.91, 18.76], [-5.3, 0.27, 18.76], [-5.3, 4.41, 19.23], [-3.53, 2.57, 21.07], [-5.28, 4.09, 21.58], [-7.11, 1.45, 21.53], [-7.12, 0.31, 21.97], [-5.34, 3.84, 23.88], [-7.0, 0.09, 24.3], [-5.32, 2.65, 24.26], [-5.28, 1.49, 24.6], [-1.76, 1.88, 7.19], [-3.53, 3.27, 7.59], [-1.76, 0.7, 7.5], [-1.76, 4.78, 7.84], [-0.0, 3.13, 9.94], [-1.77, 4.62, 10.28], [-3.53, 1.98, 10.35], [-3.53, 0.82, 10.76], [-1.77, 4.31, 12.64], [-3.53, 0.54, 13.12], [-1.77, 3.17, 13.12], [-1.77, 2.04, 13.59], [0.0, 0.22, 15.46], [-1.77, 1.72, 15.94], [-3.53, 4.36, 15.94], [-3.53, 3.22, 16.41], [-1.77, 1.4, 18.28], [-3.53, 2.91, 18.76], [-1.77, 0.27, 18.76], [-1.77, 4.41, 19.23], [-17.55, 2.53, 21.11], [-1.73, 4.09, 21.51], [-3.5, 1.43, 21.54], [-3.48, 0.3, 22.0], [-1.52, 3.67, 23.69], [-3.52, 0.01, 24.37], [-1.57, 2.53, 24.13], [-1.63, 1.43, 24.7], [-15.89, 1.88, 7.19], [-17.66, 3.27, 7.59], [-15.9, 0.7, 7.5], [-15.9, 4.78, 7.84], [-14.13, 3.13, 9.94], [-15.9, 4.62, 10.28], [-0.0, 1.98, 10.35], [-17.66, 0.82, 10.76], [-15.9, 4.31, 12.64], [0.0, 0.54, 13.12], [-15.9, 3.17, 13.12], [-15.9, 2.04, 13.59], [-14.13, 0.22, 15.46], [-15.9, 1.72, 15.94], [0.0, 4.36, 15.94], [-17.66, 3.22, 16.41], [-15.9, 1.4, 18.28], [0.0, 2.91, 18.76], [-15.9, 0.27, 18.76], [-15.9, 4.41, 19.23], [-14.17, 2.67, 21.13], [-15.86, 4.15, 21.5], [-17.53, 1.41, 21.61], [-17.54, 0.28, 22.1], [-16.75, 3.55, 25.93], [-17.62, 5.18, 24.47], [-16.32, 2.48, 25.5], [-15.95, 1.38, 25.09], [-12.94, 0.16, 45.33], [-13.64, 2.45, 46.53], [-14.64, 4.22, 45.59], [-12.73, 1.76, 45.38], [-11.2, 2.17, 45.26], [-9.96, 4.8, 44.07], [-9.41, 1.9, 44.04], [-15.65, 0.56, 43.97], [-13.55, 2.39, 44.01], [-15.99, 3.12, 43.82], [-14.97, 1.91, 43.36], [-10.3, 4.63, 42.52], [-9.62, 3.25, 41.99], [-11.86, 4.73, 42.06], [-9.45, 0.58, 41.81], [-16.07, 4.61, 41.75], [-14.98, 1.76, 41.76], [-14.08, 4.29, 40.61], [-12.5, 4.56, 40.57], [-9.86, 1.98, 39.87], [-11.86, 3.33, 39.75], [-12.23, 0.62, 39.67], [-16.65, 3.38, 39.58], [-16.3, 0.67, 39.54], [-14.27, 2.02, 39.4], [-16.92, 4.72, 38.69], [-9.66, 5.06, 38.63], [-10.57, 2.33, 37.55], [-11.63, 4.65, 37.52], [-13.85, 3.37, 37.37], [-16.29, 4.57, 37.2], [-13.97, 0.66, 37.17], [-14.74, 4.58, 36.71], [-10.44, 2.12, 35.95], [-11.21, 0.77, 35.49], [-8.9, 2.12, 35.46], [-11.32, 3.33, 35.29], [-13.55, 2.05, 35.14], [-14.61, 4.36, 35.11], [-15.52, 1.62, 34.04], [-8.26, 1.97, 33.97], [-10.91, 4.68, 33.26], [-8.89, 0.75, 33.12], [-8.52, 3.31, 33.08], [-12.95, 0.8, 32.99], [-13.32, 3.36, 32.91], [-15.32, 4.71, 32.79], [-12.7, 2.12, 32.08], [-11.11, 2.41, 32.03], [-10.16, 4.94, 30.95], [-9.12, 2.07, 30.95], [-15.76, 0.86, 30.86], [-13.32, 1.91, 30.58], [-15.51, 3.45, 30.44], [-14.87, 1.99, 30.06], [-10.28, 4.78, 29.36], [-9.33, 3.53, 28.86], [-11.8, 4.43, 28.84], [-9.53, 0.81, 28.71], [-15.8, 4.68, 28.36], [-15.14, 1.68, 28.51], [-13.79, 4.66, 26.97], [-12.32, 5.13, 27.43], [-10.4, 2.35, 27.02], [-11.1, 4.66, 26.39], [-12.24, 1.45, 27.62], [-4.1, 0.16, 45.33], [-4.8, 2.45, 46.53], [-5.81, 4.22, 45.59], [-3.9, 1.76, 45.38], [-2.36, 2.17, 45.26], [-1.12, 4.8, 44.07], [-0.58, 1.9, 44.04], [-6.82, 0.56, 43.97], [-4.71, 2.39, 44.01], [-7.16, 3.12, 43.82], [-6.14, 1.91, 43.36], [-1.47, 4.63, 42.52], [-0.78, 3.25, 41.99], [-3.03, 4.73, 42.06], [-0.61, 0.58, 41.81], [-7.24, 4.61, 41.75], [-6.15, 1.76, 41.76], [-5.25, 4.29, 40.61], [-3.67, 4.56, 40.57], [-1.03, 1.98, 39.87], [-3.03, 3.33, 39.75], [-3.4, 0.62, 39.67], [-7.82, 3.38, 39.58], [-7.47, 0.67, 39.54], [-5.44, 2.02, 39.4], [-8.09, 4.72, 38.69], [-0.83, 5.06, 38.63], [-1.74, 2.33, 37.55], [-2.8, 4.65, 37.52], [-5.02, 3.37, 37.37], [-7.45, 4.57, 37.2], [-5.14, 0.66, 37.17], [-5.91, 4.58, 36.71], [-1.61, 2.12, 35.95], [-2.38, 0.77, 35.49], [-0.07, 2.12, 35.46], [-2.49, 3.33, 35.29], [-4.72, 2.05, 35.14], [-5.78, 4.36, 35.11], [-6.69, 1.62, 34.04], [-17.09, 1.97, 33.97], [-2.08, 4.68, 33.26], [-0.05, 0.75, 33.12], [-17.35, 3.31, 33.08], [-4.12, 0.8, 32.99], [-4.49, 3.36, 32.91], [-6.48, 4.71, 32.79], [-3.86, 2.13, 32.07], [-2.28, 2.44, 32.0], [-1.37, 5.06, 30.92], [-0.25, 2.05, 30.93], [-6.91, 0.84, 30.84], [-4.52, 1.97, 30.58], [-6.78, 3.44, 30.66], [-6.08, 2.07, 30.12], [-1.35, 4.8, 29.34], [-0.37, 3.54, 28.96], [-2.8, 4.34, 28.74], [-0.61, 0.78, 28.61], [-7.07, 4.81, 28.66], [-6.48, 1.9, 28.58], [-5.22, 4.57, 27.52], [-3.69, 5.01, 27.47], [-1.65, 2.49, 27.12], [-2.89, 4.32, 26.21], [-3.42, 1.31, 27.5]], "largest_force_eV_per_A": 0.236}, "notes_on_the_results": {"warnings": ["The joined cell has rearranged, moving an atom of N in CdCN₂ by 2.2 Å and an atom of O in La₂Si₂O₇ by 1.5 Å, and another search could end elsewhere."]}, "run_times": ["structure search with the learned potential PET-MAD and D3 (272 atoms): 1,116 s on 16 vCPUs (AMD EPYC).", "r²SCAN+rVV10 potentials and edges of a bulk crystal in our DFT code, 2 runs (4 to 44 atoms): 4 to 11 s each on 16 vCPUs (AMD EPYC).", "HSE06 band edges of a bulk crystal in our DFT code (4 atoms): 6 s on 16 vCPUs (AMD EPYC).", "HSE06 band edges of a bulk crystal in our DFT code (44 atoms): 19 s on 60 vCPUs (AMD EPYC).", "r²SCAN+rVV10 relaxation of a slab in our DFT code, 5 runs (132 to 272 atoms): 125 to 3,151 s each on 16 vCPUs (AMD EPYC).", "r²SCAN+rVV10 single point of a slab in our DFT code, 5 runs (132 to 272 atoms): 62 to 579 s each on 16 vCPUs (AMD EPYC, Intel Xeon)."]}